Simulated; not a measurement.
{"formula": "V2Os2Al", "space_group": "I4/mmm", "property": "orbital make-up of the electronic states", "method": {"name": "r²SCAN, with Löwdin's projections of the states", "program": "our DFT code", "known_error": "In our tests on 61 crystals, our DFT code and VASP agreed within 0.05 eV on a centre and 1 point on a share nine times in ten, but another choice of orbitals often changes a share by 10 to 60% of itself, and typically moves a centre by 0.1 eV, or by 0.3 for an early metal's d and 0.7 for a metal's p."}, "notes": ["Our DFT code projects the states on free atoms' orbitals, made orthogonal by Löwdin's method, and our own script averages over energy, so counts and shares are approximate.", "A shell's centre is the mean energy of the middle 80% of its filled states, over all its element's atoms, and its marks are the means around their 10% and 90% points. Its count includes its share of the bonds, so a formally empty shell has one too.", "Energies are from the Fermi level, and states are counted down to −12 eV, or −17 for V 3d and Al 3p. A shell may have gaps between its marks, so its centre is a mean and needn't be a level. Weight in a distant band can pull a mark far out, and the centre too.", "Densities of states are of both spins, and are converged to about 5%, except beside narrow peaks and in dips. Those at the Fermi level are averaged over about 0.1 eV, so beside a steep edge they take in its tail.", "The rest of the states lies in shells that aren't named, such as most elements' outer s, or in no orbital, as between the atoms. Most metals' empty p shells aren't projected on, so their neighbours' counts and shares take in part of that weight.", "These states are calculated without spin–orbit coupling, which would split Os 5d."], "values": {"filled_shells": {"V 3d": {"electrons_per_atom": 3.9, "centre_eV": -2.37, "lower_mark_eV": -4.6, "upper_mark_eV": -0.8}, "Os 5d": {"electrons_per_atom": 7.1, "centre_eV": -3.28, "lower_mark_eV": -5.5, "upper_mark_eV": -1.4}, "Al 3p": {"electrons_per_atom": 2.3, "centre_eV": -4.52, "lower_mark_eV": -8.2, "upper_mark_eV": -1.3}}, "states_at_the_fermi_level_per_eV_per_atom": 0.27, "mean_states_per_eV_per_atom_in_ranges_from_the_fermi_level": {"−1.5 to 0 eV": 0.65, "−0.3 to 0 eV": 0.32, "0 to 0.3 eV": 0.28, "0 to 1.5 eV": 0.69}, "shares_at_the_fermi_level_percent": {"V 3d": 49, "Os 5d": 34, "Al 3p": 4, "the rest": 13}, "states_at_the_fermi_level_per_eV_per_atom_of_its_element": {"V 3d": 0.34, "Os 5d": 0.23, "Al 3p": 0.049}}, "structure": {"cell": {"a": 2.977, "c": 15.144}, "sites": [["V", "4e", 0, 0, 0.1984], ["Os", "4e", 0, 0, 0.396], ["Al", "2a", 0, 0, 0]], "relaxed_in": "r²SCAN", "starting_structure": "a guess, made by putting other elements into another crystal's structure, and relaxing or resizing it with learned potentials"}, "ground_state": {"method": "r²SCAN", "program": "our DFT code", "energy_above_hull_meV_per_atom": 0, "magnetic_order": "none"}, "notes_on_the_results": {"notes": ["Within 1.5 eV of the Fermi level the density of states, per eV and atom and averaged over about 0.1 eV, is highest (1.34) at +1.20 eV. Within 1.5 eV of the Fermi level it is lowest (0.27) at +0.65 eV."]}, "run_times": {"this_property": ["Our DFT code, r²SCAN single point with density of states (5 atoms, 12×12×12 k-mesh, 22×22×22 k-mesh for the density of states): 7 s on 16 vCPUs (AMD EPYC)."]}}